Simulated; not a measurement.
{"formula": "LaMnIn4", "space_group": "Pmma", "property": "orbital make-up of the electronic states", "method": {"name": "r²SCAN, with Löwdin's projections of the states", "program": "our DFT code", "known_error": "In our tests on 61 crystals, our DFT code and VASP agreed within 0.05 eV on a centre and 1 point on a share nine times in ten, but another choice of orbitals often changes a share by 10 to 60% of itself, and typically moves a centre by 0.1 eV, or by 0.3 for an early metal's d and 0.7 for a metal's p."}, "notes": ["Our DFT code projects the states on free atoms' orbitals, made orthogonal by Löwdin's method, and our own script averages over energy, so counts and shares are approximate.", "A shell's centre is the mean energy of the middle 80% of its filled states, over all its element's atoms, and its marks are the means around their 10% and 90% points. Its count includes its share of the bonds, so a formally empty shell has one too.", "Energies are from the Fermi level, and states are counted down to −12 eV, or −17 for La 5d, In 5s and In 5p. A shell may have gaps between its marks, so its centre is a mean and needn't be a level. Weight in a distant band can pull a mark far out, and the centre too.", "Densities of states are of both spins, and are converged to about 5%, except beside narrow peaks and in dips. Those at the Fermi level are averaged over about 0.1 eV, so beside a steep edge they take in its tail.", "The rest of the states lies in shells that aren't named, such as most elements' outer s, or in no orbital, as between the atoms. Most metals' empty p shells aren't projected on, so their neighbours' counts and shares take in part of that weight.", "The d shell of La is wide enough to take in part of the neighbours' states, so its weight in the filled states and at the Fermi level can be too high.", "The f shell of La is empty in the free atom, so its count is mixed in from other states, and its weight in the filled states and at the Fermi level depends much on the projection.", "These states are calculated without spin–orbit coupling, which would split In 5p.", "The remaining notes are on the crystal's structure and ground state.", "r²SCAN can give a metal moments that are too large, or that the real one lacks, and can choose the wrong order."], "caution": "The crystal's structure or ground state is in some doubt; see the notes after the results.", "structure": {"cell": {"a": 8.526, "b": 4.508, "c": 7.653}, "sites": [["La", "2e", 0.25, 0, 0.3743], ["Mn", "2e", 0.25, 0, 0.7907], ["In", "2a", 0, 0, 0], ["In", "2f", 0.25, 0.5, 0.0527], ["In", "4j", 0.0668, 0.5, 0.6793]], "relaxed_in": "r²SCAN", "starting_structure": "a guess, made by putting other elements into a structure that a learned potential had relaxed, and scaling its cell"}, "values": {"filled_shells": {"La 5d": {"electrons_per_atom": 2.2, "centre_eV": -2.09, "lower_mark_eV": -5.9, "upper_mark_eV": -0.4}, "La 4f": {"electrons_per_atom": 0.2, "centre_eV": -1.2, "lower_mark_eV": -3.7, "upper_mark_eV": -0.2}, "Mn 3d": {"electrons_per_atom": 5.7, "centre_eV": -2.88, "lower_mark_eV": -4.0, "upper_mark_eV": -0.8}, "In 5s": {"electrons_per_atom": 1.2, "centre_eV": -5.53, "lower_mark_eV": -8.5, "upper_mark_eV": -1.7}, "In 5p": {"electrons_per_atom": 2.1, "centre_eV": -3.0, "lower_mark_eV": -7.2, "upper_mark_eV": -0.7}}, "states_at_the_fermi_level_per_eV_per_atom": 0.33, "mean_states_per_eV_per_atom_in_ranges_from_the_fermi_level": {"−1.5 to 0 eV": 0.54, "−0.3 to 0 eV": 0.46, "0 to 0.3 eV": 0.39, "0 to 1.5 eV": 0.7}, "shares_at_the_fermi_level_percent": {"In 5p": 35, "La 5d": 24, "Mn 3d": 22, "In 5s": 10, "La 4f": 4, "the rest": 5}, "states_at_the_fermi_level_per_eV_per_atom_of_its_element": {"La 5d": 0.47, "La 4f": 0.078, "Mn 3d": 0.44, "In 5s": 0.048, "In 5p": 0.17}}, "ground_state": {"method": "r²SCAN", "program": "our DFT code", "energy_above_hull_meV_per_atom": 75, "magnetic_order": "antiferromagnetic"}, "notes_on_the_results": {"notes": ["Within 1.5 eV of the Fermi level the density of states, per eV and atom and averaged over about 0.1 eV, is highest (1.23) at the upper end of that range. Within 1.5 eV of the Fermi level it is lowest (0.33) at +0.05 eV.", "The remaining notes are on the crystal's structure and ground state.", "Another structure of this formula, one built by analogy with a form of LaNiIn₄, in space group Cmcm, lies 40 meV per atom below the crystal."]}, "run_times": {"this_property": ["Our DFT code, r²SCAN single point with density of states (12 atoms, 160 k-points, 1,080-point k-mesh for the density of states, spin-polarised): 2.5 min on 16 vCPUs (AMD EPYC)."]}}